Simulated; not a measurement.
{"formula": "Ru2AlP", "space_group": "Cmcm", "property": "Bader charges", "method": {"name": "r²SCAN, with Bader's analysis of the density", "program": "our DFT code", "known_error": "In our tests on over 100 crystals, our DFT code's and VASP's mean charges of an element differed by 0.01 e in the median, and by about 0.3 e at most, in perchlorates, where our DFT code's match a calculation with all the electrons."}, "notes": ["A Bader charge is not an oxidation state: in a salt it's usually smaller, and in an alloy it also counts how the atoms share the space.", "Our own script averages the atoms' charges, and gives any maximum of the density on a bond between two like atoms of a non-metal or metalloid to those atoms.", "Electrons between the atoms, as in an electride, count as an atom's unless the density has a maximum there."], "structure": {"cell": {"a": 3.078, "b": 11.938, "c": 5.857}, "sites": [["Ru", "8f", 0, 0.1306, 0.003], ["Al", "4c", 0, 0.4966, 0.25], ["P", "4c", 0, 0.7165, 0.25]], "relaxed_in": "r²SCAN", "starting_structure": "a guess, made by putting other elements into another crystal's structure, and relaxing or resizing it with learned potentials"}, "values": {"mean_charges_e": {"Ru": -0.87, "Al": 1.98, "P": -0.23}, "mean_basin_volumes_Å3": {"Ru": 17.8, "Al": 5.6, "P": 12.7}}, "ground_state": {"method": "r²SCAN", "program": "our DFT code", "energy_above_hull_meV_per_atom": 16, "magnetic_order": "none"}, "run_times": {"this_property": ["Our DFT code, r²SCAN single point with Bader charges (8 atoms, 1,125 k-points): 37 s on 4 vCPUs (AMD EPYC)."]}}